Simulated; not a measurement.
{"series": "The ideal strength of rock-salt crystals in tension along [1 0 0]", "what_changes": "the crystal", "about": "These values are gathered from the members' own records, and the series may have further members that aren't given here. A pair of members is compared in the methods that have both. The methods disagree on it if two put it in opposite orders, each by more than any stated margin, and it's otherwise too close to tell if one is within that margin. Signs are counted likewise. A percentage is null where the mean size is within the margin. Agreement between methods doesn't show that they're right.", "quantities": [{"quantity": "the peak stress, in GPa", "methods_and_checks": [{"for": ["rock-salt LiF", "rock-salt NaCl", "rock-salt MgO", "rock-salt CaO", "rock-salt ScN"], "about": "The ideal strength is the first peak of the true stress against the engineering strain, along a path that keeps the cell's periodicity and the symmetry that the load leaves. It is an upper bound for a crystal with no defects, and real ones usually fail far below it. Each functional followed its own path in VASP 6.6.1 (a patched build), but any value of HSE06's is an estimate from a single point. On the cases calculated so far, the main method missed its check against published measurements, most of them taken from abstracts or at second hand: the limit in tension should be at least the strength of the best whiskers, nanowires and sheets, and was 2.4 times that at the median of 31 axes. But it was over 10% below in 5, mostly fcc metals along [1 1 0], whose measurements are themselves doubtful. Over all, the order was right in 84% of the pairs whose measurements differ by over 30%."}, {"for": ["rock-salt TiN", "rock-salt VC", "rock-salt VN", "rock-salt ZrC", "rock-salt ZrN", "rock-salt NbC", "rock-salt NbN", "rock-salt HfC", "rock-salt HfN", "rock-salt TaC", "rock-salt TaN"], "about": "The ideal strength is the first peak of the true stress against the engineering strain, along a path that keeps the cell's periodicity and the symmetry that the load leaves. It is an upper bound for a crystal with no defects, and real ones usually fail far below it. Each functional followed its own path in VASP 6.6.1 (a patched build). On the cases calculated so far, the main method missed its check against published measurements, most of them taken from abstracts or at second hand: the limit in tension should be at least the strength of the best whiskers, nanowires and sheets, and was 2.4 times that at the median of 31 axes. But it was over 10% below in 5, mostly fcc metals along [1 1 0], whose measurements are themselves doubtful. Over all, the order was right in 84% of the pairs whose measurements differ by over 30%."}], "members": [{"member": "rock-salt LiF", "note": "In r²SCAN the path becomes unstable at about 8.5% strain and 6.13 GPa, which is 80% of its highest stress, by a soft phonon at Γ. Beyond that the crystal would leave this path. It may fail there, or turn into a less symmetric form that carries more, which wasn't followed.", "r2SCAN": 7.7, "PBEsol": 6.47, "RPBE": 3.38, "HSE06": 5.84}, {"member": "rock-salt NaCl", "note": "In r²SCAN the path becomes unstable at about 10.2% strain and 2.95 GPa, which is 91% of its highest stress, by a soft phonon at Γ. Beyond that the crystal would leave this path. It may fail there, or turn into a less symmetric form that carries more, which wasn't followed.", "r2SCAN": 3.23, "PBEsol": 2.83, "RPBE": 1.62, "HSE06": 2.55}, {"member": "rock-salt MgO", "note": "In r²SCAN the path becomes unstable at about 9.9% strain and 15.0 GPa, which is 88% of its highest stress, by a soft phonon at Γ. Beyond that the crystal would leave this path. It may fail there, or turn into a less symmetric form that carries more, which wasn't followed.", "r2SCAN": 17.1, "PBEsol": 16.0, "RPBE": 12.3, "HSE06": 16.3}, {"member": "rock-salt CaO", "note": "In r²SCAN the path becomes unstable at about 8.6% strain and 10.5 GPa, which is 81% of its highest stress, by a soft phonon at Γ. Beyond that the crystal would leave this path. It may fail there, or turn into a less symmetric form that carries more, which wasn't followed.", "r2SCAN": 13.0, "PBEsol": 12.5, "RPBE": 8.93, "HSE06": 11.9}, {"member": "rock-salt ScN", "note": "In r²SCAN the path becomes unstable at about 4.6% strain and 12.9 GPa, which is 54% of its highest stress, by a soft phonon at q = (0, 1, 0). Beyond that the crystal would leave this path. It may fail there, or turn into a less symmetric form that carries more, which wasn't followed.", "r2SCAN": 24.1, "PBEsol": 24.7, "RPBE": 19.3, "HSE06": 23.4}, {"member": "rock-salt TiN", "note": "In r²SCAN the path becomes unstable at about 7.6% strain and 28.1 GPa, which is 83% of its highest stress, by a soft phonon at q = (0.5, 0, -0.5). Beyond that the crystal would leave this path. It may fail there, or turn into a less symmetric form that carries more, which wasn't followed.", "r2SCAN": 34.1, "PBEsol": 35.6, "RPBE": 28.4}, {"member": "rock-salt VC", "note": "In r²SCAN the path becomes unstable at about 4.9% strain and 22.5 GPa, which is 57% of its highest stress, by a soft phonon at q = (0.5, 0, -0.5). Beyond that the crystal would leave this path. It may fail there, or turn into a less symmetric form that carries more, which wasn't followed.", "r2SCAN": 39.6, "PBEsol": 43.0, "RPBE": 35.2}, {"member": "rock-salt VN", "note": "In r²SCAN this structure is unstable, or nearly so, even with no load: its lowest phonon is 8.68i THz at q = (1, 0, 0), and its stiffness's least eigenvalue 149 GPa. So the values are those of a crystal that may distort only as far as its cell and symmetry allow. At the highest stress, r²SCAN has a state with moments of up to 1.3 μB that is 54.3 meV an atom lower. On the same structure its stress is about 24.6 GPa, against 33.2 without spin.", "r2SCAN": 33.2, "PBEsol": 34.5, "RPBE": 26.8}, {"member": "rock-salt ZrC", "note": "In r²SCAN the path becomes unstable at about 8.6% strain and 23.3 GPa, which is 76% of its highest stress, by a soft phonon at q = (0, 1, 0). Beyond that the crystal would leave this path. It may fail there, or turn into a less symmetric form that carries more, which wasn't followed.", "r2SCAN": 30.7, "PBEsol": 33.3, "RPBE": 27.7}, {"member": "rock-salt ZrN", "note": "In r²SCAN the path becomes unstable at about 9.5% strain and 28.3 GPa, which is 94% of its highest stress, by a soft phonon at q = (1, 0, 0). Beyond that the crystal would leave this path. It may fail there, or turn into a less symmetric form that carries more, which wasn't followed.", "r2SCAN": 30.1, "PBEsol": 31.5, "RPBE": 25.4}, {"member": "rock-salt NbC", "note": "In r²SCAN the path becomes unstable at about 5.4% strain and 24.9 GPa, which is 62% of its highest stress, by a soft phonon at q = (0.5, 0, -0.5). Beyond that the crystal would leave this path. It may fail there, or turn into a less symmetric form that carries more, which wasn't followed.", "r2SCAN": 39.8, "PBEsol": 43.1, "RPBE": 36.5}, {"member": "rock-salt NbN", "note": "In r²SCAN this structure is unstable, or nearly so, even with no load: its lowest phonon is 10.63i THz at q = (1, 0, 0), and its stiffness's least eigenvalue 65 GPa. So the values are those of a crystal that may distort only as far as its cell and symmetry allow.", "r2SCAN": 30.3, "PBEsol": 31.9, "RPBE": 25.3}, {"member": "rock-salt HfC", "note": "In r²SCAN the path becomes unstable at about 8.5% strain and 26.3 GPa, which is 77% of its highest stress, by a soft phonon at q = (0, 1, 0). Beyond that the crystal would leave this path. It may fail there, or turn into a less symmetric form that carries more, which wasn't followed.", "r2SCAN": 34.2, "PBEsol": 36.1, "RPBE": 30.1}, {"member": "rock-salt HfN", "note": "In r²SCAN the path becomes unstable at about 8.4% strain and 29.9 GPa, which is 96% of its highest stress, by a soft phonon at q = (1, 0, 0). Beyond that the crystal would leave this path. It may fail there, or turn into a less symmetric form that carries more, which wasn't followed.", "r2SCAN": 31.1, "PBEsol": 31.6, "RPBE": 25.0}, {"member": "rock-salt TaC", "note": "In r²SCAN the path becomes unstable at about 4.8% strain and 25.9 GPa, which is 60% of its highest stress, by a soft phonon at q = (0.5, 0, -0.5). Beyond that the crystal would leave this path. It may fail there, or turn into a less symmetric form that carries more, which wasn't followed.", "r2SCAN": 43.1, "PBEsol": 45.7, "RPBE": 38.8}, {"member": "rock-salt TaN", "note": "In r²SCAN this structure is unstable, or nearly so, even with no load: its lowest phonon is 9.84i THz at q = (1, 0, 0), and its stiffness's least eigenvalue 45 GPa. So the values are those of a crystal that may distort only as far as its cell and symmetry allow.", "r2SCAN": 28.1, "PBEsol": 29.1, "RPBE": 22.5}], "agreement": {"margin": 0.2, "all methods": {"on_each_member's_sign": {"agree": 16, "disagree": 0}, "on_each_pair's_order": {"agree": 113, "disagree": 4, "too_close_to_tell": 3}}, "PBEsol against r2SCAN": {"on_each_member's_sign": {"agree": 16, "disagree": 0}, "on_each_pair's_order": {"agree": 114, "disagree": 2, "too_close_to_tell": 4}, "mean_difference": 1.15, "mean_absolute_difference_as_percent_of_the_mean_size": 5.7, "mean_absolute_difference_in_changes_between_members_as_percent_of_their_mean_size": 13.1}, "RPBE against r2SCAN": {"on_each_member's_sign": {"agree": 16, "disagree": 0}, "on_each_pair's_order": {"agree": 113, "disagree": 4, "too_close_to_tell": 3}, "mean_difference": -4.51, "mean_absolute_difference_as_percent_of_the_mean_size": 16.4, "mean_absolute_difference_in_changes_between_members_as_percent_of_their_mean_size": 10.4}, "HSE06 against r2SCAN": {"on_each_member's_sign": {"agree": 5, "disagree": 0}, "on_each_pair's_order": {"agree": 10, "disagree": 0}, "mean_difference": -1.03, "mean_absolute_difference_as_percent_of_the_mean_size": 7.9, "mean_absolute_difference_in_changes_between_members_as_percent_of_their_mean_size": 5.4}}}, {"quantity": "the strain at the peak, in per cent", "methods_and_checks": [{"for": ["rock-salt LiF", "rock-salt NaCl", "rock-salt MgO", "rock-salt CaO", "rock-salt ScN"], "about": "The ideal strength is the first peak of the true stress against the engineering strain, along a path that keeps the cell's periodicity and the symmetry that the load leaves. It is an upper bound for a crystal with no defects, and real ones usually fail far below it. Each functional followed its own path in VASP 6.6.1 (a patched build), but any value of HSE06's is an estimate from a single point. On the cases calculated so far, the main method missed its check against published measurements, most of them taken from abstracts or at second hand: the limit in tension should be at least the strength of the best whiskers, nanowires and sheets, and was 2.4 times that at the median of 31 axes. But it was over 10% below in 5, mostly fcc metals along [1 1 0], whose measurements are themselves doubtful. Over all, the order was right in 84% of the pairs whose measurements differ by over 30%."}, {"for": ["rock-salt TiN", "rock-salt VC", "rock-salt VN", "rock-salt ZrC", "rock-salt ZrN", "rock-salt NbC", "rock-salt NbN", "rock-salt HfC", "rock-salt HfN", "rock-salt TaC", "rock-salt TaN"], "about": "The ideal strength is the first peak of the true stress against the engineering strain, along a path that keeps the cell's periodicity and the symmetry that the load leaves. It is an upper bound for a crystal with no defects, and real ones usually fail far below it. Each functional followed its own path in VASP 6.6.1 (a patched build). On the cases calculated so far, the main method missed its check against published measurements, most of them taken from abstracts or at second hand: the limit in tension should be at least the strength of the best whiskers, nanowires and sheets, and was 2.4 times that at the median of 31 axes. But it was over 10% below in 5, mostly fcc metals along [1 1 0], whose measurements are themselves doubtful. Over all, the order was right in 84% of the pairs whose measurements differ by over 30%."}], "members": [{"member": "rock-salt LiF", "note": "In r²SCAN the path becomes unstable at about 8.5% strain and 6.13 GPa, which is 80% of its highest stress, by a soft phonon at Γ. Beyond that the crystal would leave this path. It may fail there, or turn into a less symmetric form that carries more, which wasn't followed.", "r2SCAN": 17.5, "PBEsol": 17.5, "RPBE": 15.0}, {"member": "rock-salt NaCl", "note": "In r²SCAN the path becomes unstable at about 10.2% strain and 2.95 GPa, which is 91% of its highest stress, by a soft phonon at Γ. Beyond that the crystal would leave this path. It may fail there, or turn into a less symmetric form that carries more, which wasn't followed.", "r2SCAN": 16.2, "PBEsol": 15.0, "RPBE": 14.4}, {"member": "rock-salt MgO", "note": "In r²SCAN the path becomes unstable at about 9.9% strain and 15.0 GPa, which is 88% of its highest stress, by a soft phonon at Γ. Beyond that the crystal would leave this path. It may fail there, or turn into a less symmetric form that carries more, which wasn't followed.", "r2SCAN": 17.5, "PBEsol": 17.5, "RPBE": 17.5}, {"member": "rock-salt CaO", "note": "In r²SCAN the path becomes unstable at about 8.6% strain and 10.5 GPa, which is 81% of its highest stress, by a soft phonon at Γ. Beyond that the crystal would leave this path. It may fail there, or turn into a less symmetric form that carries more, which wasn't followed.", "r2SCAN": 17.5, "PBEsol": 17.5, "RPBE": 17.5}, {"member": "rock-salt ScN", "note": "In r²SCAN the path becomes unstable at about 4.6% strain and 12.9 GPa, which is 54% of its highest stress, by a soft phonon at q = (0, 1, 0). Beyond that the crystal would leave this path. It may fail there, or turn into a less symmetric form that carries more, which wasn't followed.", "r2SCAN": 20.0, "PBEsol": 20.0, "RPBE": 17.5}, {"member": "rock-salt TiN", "note": "In r²SCAN the path becomes unstable at about 7.6% strain and 28.1 GPa, which is 83% of its highest stress, by a soft phonon at q = (0.5, 0, -0.5). Beyond that the crystal would leave this path. It may fail there, or turn into a less symmetric form that carries more, which wasn't followed.", "r2SCAN": 15.0, "PBEsol": 15.0, "RPBE": 12.5}, {"member": "rock-salt VC", "note": "In r²SCAN the path becomes unstable at about 4.9% strain and 22.5 GPa, which is 57% of its highest stress, by a soft phonon at q = (0.5, 0, -0.5). Beyond that the crystal would leave this path. It may fail there, or turn into a less symmetric form that carries more, which wasn't followed.", "r2SCAN": 17.5, "PBEsol": 17.5, "RPBE": 17.5}, {"member": "rock-salt VN", "note": "In r²SCAN this structure is unstable, or nearly so, even with no load: its lowest phonon is 8.68i THz at q = (1, 0, 0), and its stiffness's least eigenvalue 149 GPa. So the values are those of a crystal that may distort only as far as its cell and symmetry allow. At the highest stress, r²SCAN has a state with moments of up to 1.3 μB that is 54.3 meV an atom lower. On the same structure its stress is about 24.6 GPa, against 33.2 without spin.", "r2SCAN": 15.0, "PBEsol": 15.0, "RPBE": 15.0}, {"member": "rock-salt ZrC", "note": "In r²SCAN the path becomes unstable at about 8.6% strain and 23.3 GPa, which is 76% of its highest stress, by a soft phonon at q = (0, 1, 0). Beyond that the crystal would leave this path. It may fail there, or turn into a less symmetric form that carries more, which wasn't followed.", "r2SCAN": 20.0, "PBEsol": 20.0, "RPBE": 20.0}, {"member": "rock-salt ZrN", "note": "In r²SCAN the path becomes unstable at about 9.5% strain and 28.3 GPa, which is 94% of its highest stress, by a soft phonon at q = (1, 0, 0). Beyond that the crystal would leave this path. It may fail there, or turn into a less symmetric form that carries more, which wasn't followed.", "r2SCAN": 12.5, "PBEsol": 12.5, "RPBE": 12.5}, {"member": "rock-salt NbC", "note": "In r²SCAN the path becomes unstable at about 5.4% strain and 24.9 GPa, which is 62% of its highest stress, by a soft phonon at q = (0.5, 0, -0.5). Beyond that the crystal would leave this path. It may fail there, or turn into a less symmetric form that carries more, which wasn't followed.", "r2SCAN": 15.0, "PBEsol": 15.0, "RPBE": 15.0}, {"member": "rock-salt NbN", "note": "In r²SCAN this structure is unstable, or nearly so, even with no load: its lowest phonon is 10.63i THz at q = (1, 0, 0), and its stiffness's least eigenvalue 65 GPa. So the values are those of a crystal that may distort only as far as its cell and symmetry allow.", "r2SCAN": 12.5, "PBEsol": 12.5, "RPBE": 12.5}, {"member": "rock-salt HfC", "note": "In r²SCAN the path becomes unstable at about 8.5% strain and 26.3 GPa, which is 77% of its highest stress, by a soft phonon at q = (0, 1, 0). Beyond that the crystal would leave this path. It may fail there, or turn into a less symmetric form that carries more, which wasn't followed.", "r2SCAN": 20.0, "PBEsol": 20.0, "RPBE": 20.0}, {"member": "rock-salt HfN", "note": "In r²SCAN the path becomes unstable at about 8.4% strain and 29.9 GPa, which is 96% of its highest stress, by a soft phonon at q = (1, 0, 0). Beyond that the crystal would leave this path. It may fail there, or turn into a less symmetric form that carries more, which wasn't followed.", "r2SCAN": 11.0, "PBEsol": 10.0, "RPBE": 10.0}, {"member": "rock-salt TaC", "note": "In r²SCAN the path becomes unstable at about 4.8% strain and 25.9 GPa, which is 60% of its highest stress, by a soft phonon at q = (0.5, 0, -0.5). Beyond that the crystal would leave this path. It may fail there, or turn into a less symmetric form that carries more, which wasn't followed.", "r2SCAN": 15.0, "PBEsol": 15.0, "RPBE": 15.0}, {"member": "rock-salt TaN", "note": "In r²SCAN this structure is unstable, or nearly so, even with no load: its lowest phonon is 9.84i THz at q = (1, 0, 0), and its stiffness's least eigenvalue 45 GPa. So the values are those of a crystal that may distort only as far as its cell and symmetry allow.", "r2SCAN": 11.6, "PBEsol": 12.5, "RPBE": 11.3}], "agreement": {"margin": 2.0, "all methods": {"on_each_member's_sign": {"agree": 16, "disagree": 0}, "on_each_pair's_order": {"agree": 80, "disagree": 0, "too_close_to_tell": 40}}, "PBEsol against r2SCAN": {"on_each_member's_sign": {"agree": 16, "disagree": 0}, "on_each_pair's_order": {"agree": 91, "disagree": 0, "too_close_to_tell": 29}, "mean_difference": -0.0812, "mean_absolute_difference_as_percent_of_the_mean_size": 1.2, "mean_absolute_difference_in_changes_between_members_as_percent_of_their_mean_size": 10.8}, "RPBE against r2SCAN": {"on_each_member's_sign": {"agree": 16, "disagree": 0}, "on_each_pair's_order": {"agree": 80, "disagree": 0, "too_close_to_tell": 40}, "mean_difference": -0.662, "mean_absolute_difference_as_percent_of_the_mean_size": 4.2, "mean_absolute_difference_in_changes_between_members_as_percent_of_their_mean_size": 29.8}}}]}